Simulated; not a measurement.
{"subject": "Diffusion of B along the Σ5 (310)[001] symmetric tilt boundary of Mo (bcc)", "series": ["Solutes and the host's own atoms diffusing along the Σ5 (310)[001] symmetric tilt boundary of Mo (bcc), in which the moving element changes", "Diffusion of B along grain boundaries of Mo (bcc), in which the boundary changes", "Diffusion of B along the Σ5 (310)[001] symmetric tilt boundary of metals, in which the host changes"], "method": "Plane-wave PAW r²SCAN, at a cutoff of 450 eV, with no spin–orbit coupling, zero-point energy, tunnelling or entropy. The periodic cell has 130 sites and one defect, 9.3 Å from its images. Its size is fixed, as are the atoms at its second boundary, 13.2 Å away. The perfect crystal's cell has 128 sites, and meshes that are about as dense. A learned potential proposed the defect's forms and the hops between them, some of several atoms at once, within about 4.5 Å of the boundary. An optimiser of ours then relaxed on r²SCAN's forces the forms that might be lowest, and the forms and saddles of the lowest routes, aiming at 0.03 eV/Å, on 5 k-points and with a Gaussian smearing of 0.25 eV. Those runs had no spin. Hops in which atoms pass from site to site in a ring round the cell were left out. Each relaxed hop was traced from end to end, in steps that move no atom by more than about 1 Å, so a short one may have no points but its ends and its top. No frequencies were calculated. Each energy is a single point on 26 k-points, with a search for lower electronic states, extrapolated from a smearing of 0.15 eV. There the program solves a few k-points and interpolates to the rest, and the search's trials take a coarser mesh. The other methods are such single points on r²SCAN's deciding structures, on 26 k-points, scaled to their own volume of Mo: PBEsol (300 eV, lengths × 0.9932) and RPBE (300 eV, lengths × 1.008). Lengths, charges and moments are r²SCAN's. A route is a chain of hops that carries B on without end, at least partly along the named direction, and its migration barrier is its highest point over that defect's lowest form. Each activation energy counts from the lowest state in its own cell, so where the boundary binds the mover it can have a higher one than the crystal and still carry more. An activation energy adds the cost of forming that defect from the lowest state of B in the same cell, with the host's atoms taken from or given to the perfect crystal. B was made to travel only as an interstitial.", "known_errors": "In random cases without a gap, a second search, twice as hard and on another potential, changed the easiest direction's value by 0.03 eV on average (2% of the mean value), and by over 0.1 eV in 4 of 32, and the other direction's by 0.02 eV on average (1% of the mean value), and by over 0.1 eV in 3 of 32. In tests, mostly of metals' grain boundaries, a new search in a cell of about twice the area changed the easiest direction's value by 0.15 eV on average (8% of the mean value), and by over 0.1 eV in 7 of 12, and the other direction's by 0.13 eV on average (6% of the mean value), and by over 0.1 eV in 3 of 11. One ordered boundary or interface at 0 K isn't a real one, which is more disordered and has many routes.", "lab_check": "This sort missed its lab check, of activation energies in metals. Differences between guests in one metal were off by 0.41 eV, or 148% of their measured size. Differences between metals' self-diffusion were off by 0.50 eV, or 54% of their measured size. Most guests' measurements are of the triple product, which includes segregation, and were compared with the route's top over the guest in the perfect crystal. The median of three of our higher-energy boundaries stood for a polycrystal. Each was taken in its easiest direction, though a real polycrystal needs the harder ones too.", "clean_boundary": {"method": "r²SCAN", "crystal": "bcc", "sigma": 5, "disorientation_deg": 36.87, "energy_J_m2": 1.835, "excess_volume_A": 0.24, "work_of_separation_J_m2": 4.91, "roomiest_hole_radius_A": 2.19, "roomiest_hole_radius_in_the_bulk_A": 1.76, "repeat_in_coincidence_cells": 1, "found_by": "A search of 1,734 trials on interatomic potentials, ranked by the learned PET-MAD, varied the grains' slide, the boundary's number of atoms and its repeat, at the crystal's composition. r²SCAN relaxed the lowest candidates, and this is the lowest of those that ended soundly, or the simplest that ties with it."}, "in_the_perfect_crystal": [{"defect": "B on a site", "searched": {"PET-MAD": {"starts": 5, "forms": 1}, "r²SCAN": {"forms": 1}}, "forms": [{"form": "A", "B": {"neighbours_A": {"Mo": [2.45, 2.46, 2.46, 2.47, 2.63]}, "next_atom_beyond_those_A": 3.0, "Voronoi_volume_A3": 14.9, "from_the_nearest_Mo_site_A": 0.48, "Bader_charge_e": -0.77}, "over_the_lowest_form_eV": {"r²SCAN": 0.0}}], "lowest_form_over_the_lowest_state_of_B_here_eV": {"r²SCAN": 0.35, "PBEsol": 0.19, "RPBE": 0.39}}, {"defect": "B as an interstitial", "searched": {"PET-MAD": {"starts": 18, "forms": 2, "paths": 10}, "r²SCAN": {"forms": 1, "paths": 1}}, "forms": [{"form": "A", "B": {"neighbours_A": {"Mo": [1.98, 1.98, 2.2, 2.2, 2.21, 2.21]}, "next_atom_beyond_those_A": 3.53, "Voronoi_volume_A3": 9.6, "Bader_charge_e": -1.09}, "over_the_lowest_form_eV": {"r²SCAN": 0.0}}], "lowest_form_over_the_lowest_state_of_B_here_eV": {"r²SCAN": 0.0, "PBEsol": 0.0, "RPBE": 0.0}, "main_hops": [{"hop": 1, "between_forms": ["A", "A"], "atoms_that_move_A": [["B", 1.58]], "B_at_the_top": {"neighbours_A": {"Mo": [2.04, 2.04, 2.04, 2.04]}, "next_atom_beyond_those_A": 2.77, "Voronoi_volume_A3": 10.5, "Bader_charge_e": -0.88}, "top_over_its_two_ends_eV": {"r²SCAN": [1.28, 1.28]}, "top_over_the_lowest_form_eV": {"r²SCAN": 1.28}}], "lowest_route_in_any_direction": {"hops_in_a_repeat": 2, "repeat_A": 3.15, "highest_hop": 1, "migration_barrier_eV": {"r²SCAN": 1.28, "PBEsol": 1.24, "RPBE": 1.2}}}], "at_the_boundary": [{"defect": "B on a site", "searched": {"PET-MAD": {"starts": 21, "forms": 7}, "r²SCAN": {"forms": 2}}, "forms": [{"form": "A", "B": {"height_A": 0.12, "neighbours_A": {"Mo": [2.25, 2.29, 2.33, 2.35, 2.42, 2.42, 2.44, 2.85]}, "next_atom_beyond_those_A": 3.56, "Voronoi_volume_A3": 12.8, "from_the_nearest_Mo_site_A": 1.85, "Bader_charge_e": -1.03}, "over_the_lowest_form_eV": {"r²SCAN": 0.0}}], "lowest_form_over_the_lowest_state_of_B_here_eV": {"r²SCAN": 1.88, "PBEsol": 1.95, "RPBE": 1.79}}, {"defect": "B as an interstitial", "searched": {"PET-MAD": {"starts": 84, "forms": 12, "paths": 59}, "r²SCAN": {"forms": 3, "paths": 2, "further_tops_looked_at": 1}}, "forms": [{"form": "A", "B": {"height_A": 0.0, "neighbours_A": {"Mo": [2.25, 2.25, 2.29, 2.29, 2.33, 2.33, 2.48, 2.48]}, "next_atom_beyond_those_A": 3.28, "Voronoi_volume_A3": 10.6, "Bader_charge_e": -1.12}, "over_the_lowest_form_eV": {"r²SCAN": 0.0}}, {"form": "B", "B": {"height_A": 0.0, "neighbours_A": {"Mo": [2.08, 2.08, 2.28, 2.29, 2.35, 2.35]}, "next_atom_beyond_those_A": 3.47, "Voronoi_volume_A3": 11.8, "Bader_charge_e": -0.93}, "over_the_lowest_form_eV": {"r²SCAN": 1.81}}], "lowest_form_over_the_lowest_state_of_B_here_eV": {"r²SCAN": 0.0, "PBEsol": 0.0, "RPBE": 0.0}, "main_hops": [{"hop": 1, "between_forms": ["A", "B"], "atoms_that_move_A": [["B", 1.82]], "B_at_the_top": {"height_A": 0.0, "neighbours_A": {"Mo": [2.07, 2.07, 2.26, 2.26]}, "next_atom_beyond_those_A": 2.68, "Voronoi_volume_A3": 12.2, "Bader_charge_e": -0.86}, "top_over_its_two_ends_eV": {"r²SCAN": [2.0, 0.18]}, "top_over_the_lowest_form_eV": {"r²SCAN": 2.0}}, {"hop": 2, "between_forms": ["A", "B"], "atoms_that_move_A": [["B", 3.53]], "B_at_the_top": {"height_A": 1.0, "neighbours_A": {"Mo": [2.08, 2.13, 2.23, 2.27, 2.28, 2.51]}, "next_atom_beyond_those_A": 3.04, "Voronoi_volume_A3": 11.8, "Bader_charge_e": -0.93}, "top_over_its_two_ends_eV": {"r²SCAN": [2.2, 0.39]}, "top_over_the_lowest_form_eV": {"r²SCAN": 2.2}}], "lowest_route_along_[001]": {"hops_in_a_repeat": 2, "repeat_A": {"[001]": 1.58, "[1-30]": 4.98}, "highest_hop": 2, "migration_barrier_eV": {"r²SCAN": 2.2, "PBEsol": 2.15, "RPBE": 2.03}}, "lowest_route_along_[1-30]": {"hops_in_a_repeat": 2, "repeat_A": {"[001]": 1.58, "[1-30]": 4.98}, "highest_hop": 2, "migration_barrier_eV": {"r²SCAN": 2.2, "PBEsol": 2.15, "RPBE": 2.03}}}], "result": {"in the perfect crystal": {"carried_in_r²SCAN_by": "B as an interstitial", "activation_energy_eV": {"r²SCAN": 1.28, "PBEsol": 1.24, "RPBE": 1.2}}, "along [001]": {"carried_in_r²SCAN_by": "B as an interstitial", "activation_energy_eV": {"r²SCAN": 2.2, "PBEsol": 2.15, "RPBE": 2.03}}, "along [1-30]": {"carried_in_r²SCAN_by": "B as an interstitial", "activation_energy_eV": {"r²SCAN": 2.2, "PBEsol": 2.15, "RPBE": 2.03}}, "segregation_energy_eV_negative_if_bound": {"r²SCAN": -3.37, "PBEsol": -3.41, "RPBE": -3.12}, "easiest_top_over_the_lowest_state_in_the_perfect_crystal_eV": {"r²SCAN": -1.17, "PBEsol": -1.27, "RPBE": -1.09}, "easiest_direction_less_the_perfect_crystal_eV": {"r²SCAN": 0.92, "PBEsol": 0.91, "RPBE": 0.83}, "agreement": "The methods agree on the sign. In r²SCAN, PBEsol and RPBE the activation energy is higher along the boundary. They span 0.09 eV, or 10% of the largest.", "with_the_segregation_energy_counted": {"about": "That difference plus the segregation energy is the change in the activation energy of the flux of B, while it's dilute and in equilibrium with the perfect crystal. A strongly bound one soon fills its sites, and then gains less.", "easiest_direction_less_the_perfect_crystal_eV": {"r²SCAN": -2.45, "PBEsol": -2.5, "RPBE": -2.3}, "agreement": "The methods agree on the sign. In r²SCAN, PBEsol and RPBE that flux has a lower activation energy along the boundary. They span 0.20 eV, or 8% of the largest."}, "log10_rates": {"about": "The common logarithm of (kT/h) exp(−E/kT), per second, with that activation energy as E. The prefactor is assumed, and entropies and correlation are left out, so it may be off by a few powers of ten.", "at_100_C": {"easiest direction": {"r²SCAN": -16.8, "PBEsol": -16.1, "RPBE": -14.5, "spread": 2.3}, "perfect crystal": {"r²SCAN": -4.4, "PBEsol": -3.9, "RPBE": -3.3, "spread": 1.1}}, "at_400_C": {"easiest direction": {"r²SCAN": -3.3, "PBEsol": -2.9, "RPBE": -2.1, "spread": 1.2}, "perfect crystal": {"r²SCAN": 3.6, "PBEsol": 3.9, "RPBE": 4.2, "spread": 0.6}}}}, "structures": {"of": "B as an interstitial, at the boundary, relaxed in r²SCAN", "cell_A": [[7.8769, 4.9818, 0.0], [-7.8769, 4.9818, 0.0], [0.0, 0.0, 26.3914]], "boundary_at_z_A": 13.2, "symbols": "Mo Mo Mo Mo Mo Mo Mo Mo Mo Mo Mo Mo Mo Mo Mo Mo Mo Mo Mo Mo Mo Mo Mo Mo Mo Mo Mo Mo Mo Mo Mo Mo Mo Mo Mo Mo Mo Mo Mo Mo Mo Mo Mo Mo Mo Mo Mo Mo Mo Mo Mo Mo Mo Mo Mo Mo Mo Mo Mo Mo Mo Mo Mo Mo Mo Mo Mo Mo Mo Mo Mo Mo Mo Mo Mo Mo Mo Mo Mo Mo Mo Mo Mo Mo Mo Mo Mo Mo Mo Mo Mo Mo Mo Mo Mo Mo Mo Mo Mo Mo Mo Mo Mo Mo Mo Mo Mo Mo Mo Mo Mo Mo Mo Mo Mo Mo Mo Mo Mo Mo Mo Mo Mo Mo Mo Mo Mo Mo Mo Mo B", "lowest_form_A": [[-3.15, 9.43, 0.0], [-3.57, 6.48, 1.19], [-2.73, 6.48, 25.2], [0.0, 9.43, 0.0], [-0.42, 6.48, 1.19], [0.42, 6.48, 25.2], [1.58, 4.44, 0.0], [1.15, 1.5, 1.19], [2.0, 1.5, 25.2], [3.15, 9.43, 0.0], [2.73, 6.48, 1.19], [3.57, 6.48, 25.2], [6.3, 9.43, 0.0], [5.88, 6.48, 1.19], [6.72, 6.48, 25.2], [-1.88, 8.48, 2.11], [-1.9, 5.47, 3.1], [-3.45, 7.48, 4.11], [-1.87, 9.46, 5.09], [-1.87, 6.47, 6.08], [-3.43, 8.47, 7.08], [-3.43, 5.48, 8.08], [-1.84, 7.46, 9.06], [-0.28, 9.46, 10.08], [-3.39, 6.45, 11.05], [-1.92, 8.45, 11.98], [-1.57, 5.49, 13.2], [-1.24, 8.44, 14.41], [-2.9, 6.46, 15.29], [-2.88, 9.47, 16.32], [-1.3, 7.47, 17.32], [-2.88, 5.48, 18.3], [-2.87, 8.47, 19.3], [-1.28, 6.47, 20.31], [-1.28, 9.46, 21.3], [-2.85, 7.48, 22.28], [-4.41, 5.47, 23.29], [-1.27, 8.48, 24.28], [1.27, 8.48, 2.11], [1.26, 5.47, 3.11], [-0.3, 7.48, 4.11], [1.28, 9.46, 5.09], [1.28, 6.47, 6.09], [-0.29, 8.47, 7.09], [-0.28, 5.48, 8.09], [1.3, 7.46, 9.07], [2.88, 9.46, 10.07], [-0.26, 6.44, 11.09], [1.22, 8.46, 11.99], [1.58, 5.52, 13.19], [1.94, 8.46, 14.4], [0.27, 6.48, 15.31], [0.27, 9.46, 16.32], [1.85, 7.47, 17.32], [0.28, 5.49, 18.31], [0.28, 8.47, 19.3], [1.87, 6.47, 20.31], [1.88, 9.46, 21.3], [0.3, 7.48, 22.28], [-1.26, 5.47, 23.29], [1.88, 8.48, 24.29], [2.84, 3.5, 2.11], [2.83, 0.49, 3.1], [1.27, 2.5, 4.11], [2.85, 4.48, 5.09], [2.86, 1.49, 6.08], [1.29, 3.49, 7.09], [1.3, 0.49, 8.07], [2.89, 2.48, 9.04], [4.47, 4.51, 10.04], [1.34, 1.46, 11.01], [2.89, 3.51, 11.89], [3.15, 0.57, 13.15], [3.4, 3.43, 14.38], [1.81, 1.46, 15.38], [1.85, 4.5, 16.34], [3.42, 2.48, 17.32], [1.85, 0.49, 18.32], [1.86, 3.49, 19.3], [3.44, 1.49, 20.31], [3.45, 4.48, 21.3], [1.88, 2.5, 22.28], [0.32, 0.49, 23.29], [3.46, 3.5, 24.29], [4.42, 8.48, 2.11], [4.41, 5.47, 3.1], [2.85, 7.48, 4.11], [4.43, 9.46, 5.09], [4.43, 6.47, 6.08], [2.86, 8.47, 7.09], [2.88, 5.49, 8.08], [4.46, 7.46, 9.07], [6.03, 9.46, 10.08], [2.88, 6.48, 11.08], [4.39, 8.45, 11.99], [4.73, 5.49, 13.19], [5.08, 8.45, 14.41], [3.42, 6.44, 15.3], [3.43, 9.46, 16.31], [4.99, 7.46, 17.34], [3.43, 5.48, 18.31], [3.44, 8.47, 19.3], [5.02, 6.47, 20.31], [5.03, 9.46, 21.3], [3.45, 7.48, 22.28], [1.9, 5.47, 23.29], [5.03, 8.48, 24.29], [7.57, 8.48, 2.11], [7.56, 5.47, 3.1], [6.0, 7.48, 4.11], [7.58, 9.46, 5.09], [7.58, 6.47, 6.08], [6.02, 8.47, 7.09], [6.03, 5.48, 8.09], [7.61, 7.46, 9.07], [9.18, 9.48, 10.05], [6.06, 6.46, 11.1], [7.63, 8.41, 12.02], [7.88, 5.56, 13.24], [8.14, 8.49, 14.5], [6.54, 6.45, 15.34], [6.56, 9.5, 16.35], [8.14, 7.46, 17.36], [6.58, 5.48, 18.31], [6.58, 8.47, 19.31], [8.17, 6.47, 20.32], [8.18, 9.46, 21.3], [6.61, 7.48, 22.29], [5.05, 5.47, 23.29], [8.18, 8.48, 24.29], [1.58, 2.23, 13.2]], "top_of_the_easiest_route_A": [[-3.15, 9.43, 0.0], [-3.57, 6.48, 1.19], [-2.73, 6.48, 25.2], [0.0, 9.43, 0.0], [-0.42, 6.48, 1.19], [0.42, 6.48, 25.2], [1.58, 4.44, 0.0], [1.15, 1.5, 1.19], [2.0, 1.5, 25.2], [3.15, 9.43, 0.0], [2.73, 6.48, 1.19], [3.57, 6.48, 25.2], [6.3, 9.43, 0.0], [5.88, 6.48, 1.19], [6.72, 6.48, 25.2], [-1.89, 8.49, 2.11], [-1.92, 5.49, 3.11], [-3.48, 7.5, 4.11], [-1.91, 9.5, 5.09], [-1.91, 6.51, 6.08], [-3.49, 8.52, 7.09], [-3.49, 5.54, 8.09], [-1.92, 7.53, 9.06], [-0.34, 9.55, 10.04], [-3.47, 6.56, 11.1], [-1.93, 8.58, 11.94], [-1.69, 5.66, 13.18], [-0.95, 8.36, 14.3], [-2.79, 6.28, 15.45], [-2.76, 9.38, 16.31], [-1.21, 7.42, 17.34], [-2.82, 5.41, 18.36], [-2.81, 8.42, 19.3], [-1.24, 6.43, 20.31], [-1.24, 9.43, 21.3], [-2.81, 7.45, 22.28], [-4.38, 5.45, 23.29], [-1.25, 8.47, 24.29], [1.26, 8.49, 2.11], [1.24, 5.49, 3.1], [-0.33, 7.51, 4.11], [1.24, 9.5, 5.09], [1.24, 6.51, 6.08], [-0.34, 8.52, 7.08], [-0.34, 5.54, 8.08], [1.24, 7.52, 9.06], [2.81, 9.55, 10.06], [-0.34, 6.56, 11.07], [1.18, 8.56, 11.96], [1.36, 5.62, 13.12], [2.02, 8.39, 14.36], [0.3, 6.38, 15.39], [0.37, 9.44, 16.3], [1.92, 7.4, 17.32], [0.34, 5.42, 18.34], [0.34, 8.43, 19.3], [1.92, 6.43, 20.31], [1.91, 9.43, 21.29], [0.34, 7.45, 22.28], [-1.23, 5.45, 23.29], [1.9, 8.47, 24.28], [2.83, 3.51, 2.11], [2.81, 0.51, 3.11], [1.24, 2.52, 4.11], [2.82, 4.51, 5.09], [2.82, 1.53, 6.08], [1.24, 3.54, 7.09], [1.24, 0.56, 8.08], [2.81, 2.55, 9.07], [4.37, 4.56, 10.07], [1.25, 1.57, 11.07], [2.74, 3.58, 12.0], [3.11, 0.52, 13.18], [4.17, 3.16, 14.14], [1.88, 1.53, 15.24], [1.92, 4.41, 16.32], [3.5, 2.43, 17.3], [1.91, 0.46, 18.28], [1.92, 3.44, 19.29], [3.48, 1.45, 20.3], [3.49, 4.44, 21.3], [1.91, 2.47, 22.28], [0.34, 0.47, 23.29], [3.47, 3.49, 24.28], [4.41, 8.49, 2.11], [4.39, 5.49, 3.11], [2.82, 7.51, 4.11], [4.39, 9.5, 5.09], [4.39, 6.51, 6.08], [2.81, 8.52, 7.09], [2.81, 5.54, 8.09], [4.38, 7.52, 9.06], [5.95, 9.55, 10.06], [2.81, 6.54, 11.08], [4.31, 8.53, 11.98], [4.73, 5.61, 13.14], [5.07, 8.41, 14.4], [3.45, 6.32, 15.3], [3.46, 9.38, 16.32], [5.04, 7.39, 17.32], [3.5, 5.42, 18.31], [3.48, 8.42, 19.3], [5.06, 6.43, 20.3], [5.06, 9.43, 21.31], [3.49, 7.45, 22.28], [1.92, 5.45, 23.29], [5.05, 8.47, 24.29], [7.56, 8.49, 2.11], [7.54, 5.49, 3.11], [5.97, 7.51, 4.11], [7.54, 9.5, 5.09], [7.54, 6.52, 6.08], [5.96, 8.52, 7.08], [5.96, 5.54, 8.07], [7.54, 7.53, 9.05], [9.1, 9.54, 10.07], [5.97, 6.54, 11.06], [7.42, 8.54, 11.96], [7.88, 5.6, 13.16], [7.96, 8.46, 14.4], [6.58, 6.37, 15.33], [6.61, 9.39, 16.4], [8.21, 7.41, 17.31], [6.65, 5.43, 18.31], [6.64, 8.41, 19.32], [8.22, 6.43, 20.3], [8.22, 9.43, 21.3], [6.64, 7.45, 22.28], [5.07, 5.45, 23.29], [8.2, 8.47, 24.28], [2.19, 3.79, 14.19]]}, "run_times": ["search for forms and paths on the learned potential PET-MAD, 12 runs (128 to 131 atoms): 1 to 409 s each on 8 vCPUs (AMD EPYC, AMD EPYC 9755, Intel Xeon).", "search for forms and paths on the learned potential PET-MAD, 2 runs (130 to 131 atoms): 18 to 749 s each on 16 vCPUs (AMD EPYC, AMD EPYC 9755).", "r²SCAN relaxations of forms, paths and saddles in the DFT code, 9 runs (128 to 131 atoms): 441 to 3,850 s each on 8 vCPUs (AMD EPYC, Intel Xeon).", "force constants on the learned potential PET-MAD, from which DFT's optimiser starts (130 atoms): 46 s on 8 vCPUs (AMD EPYC 9755).", "r²SCAN relaxations of forms, paths and saddles in the DFT code (130 atoms): 13 s on one H100.", "r²SCAN single point, with a search for lower electronic states, in the DFT code, 8 runs (128 to 131 atoms): 31 to 51 s each on one H100.", "PBEsol stresses of the perfect crystal, for its lattice, in the DFT code (1 atoms): 5 s on 16 vCPUs (AMD EPYC).", "PBEsol single point, with a search for lower electronic states, in the DFT code, 6 runs (128 to 131 atoms): 19 to 34 s each on one H100.", "RPBE stresses of the perfect crystal, for its lattice, in the DFT code (1 atoms): 4 s on 16 vCPUs (AMD EPYC).", "RPBE single point, with a search for lower electronic states, in the DFT code, 6 runs (128 to 131 atoms): 15 to 20 s each on one H100.", "r²SCAN single point, with a search for lower electronic states, in the DFT code, 2 runs (128 to 130 atoms): 265 to 606 s each on 16 vCPUs (AMD EPYC).", "PBEsol single point, with a search for lower electronic states, in the DFT code, 2 runs (128 to 130 atoms): 143 to 260 s each on 16 vCPUs (AMD EPYC).", "RPBE single point, with a search for lower electronic states, in the DFT code, 2 runs (128 to 130 atoms): 108 to 254 s each on 16 vCPUs (AMD EPYC)."]}